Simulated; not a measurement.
{"material": "P6₃/mmc ZrNi₃(0001) on P4₂/mnm TiO₂(101)", "family": "metals on semiconductors and insulators", "design": {"substrate": "TiO2", "film": "ZrNi3", "fit": 1}, "method": "One abrupt interface between two stoichiometric slabs in vacuum, at 0 K, with the film strained to the substrate. Indices are on the axes of each space group's standard setting. Each crystal was relaxed beforehand in r²SCAN+rVV10 in VASP. The learned potential PET-MAD ranked its faces and endings, and with D3 chose the arrangement, and but for magnetic metals and some other magnets set the film's thinning and inner displacements and each slab's far face, which DFT holds as they are. r²SCAN+rVV10 in our DFT code (PAW, 480 eV, dipole correction) relaxed up to 6 Å on each side of the interface, and the same atoms of each slab alone, for up to three pairs of endings. The values are those of the pair with the highest work of separation less the cost of its two cuts, which is the potential's less what the bare slabs gain in DFT. Band edges are those of the unstrained bulk crystals in HSE06, plus any spin–orbit shift from r²SCAN in VASP, lined up by the atoms' potentials in each slab's middle, and followed to the interface along any field there.", "check_against_measurements": {"summary": "The barriers were compared with published measurements on 249 pairs, whatever face was measured and with a pair's two barriers related by its measured gap, and were 0.45 eV off for electrons and 0.53 for holes (root mean square), with the largest misses on wide gaps. Their differences between two substrates under one metal beat predicting none, though for electrons only narrowly without the gaps of over 5 eV, but those between two metals on one substrate didn't: they were 0.44 eV off against 0.38, though 70% of those measured at 0.2 eV or more had the right sign. The works were compared with those of 62 pairs, mostly from liquid drops on ceramics or glass and then raised by 28% (the median by which the solid metals' calculated surface energies exceed their liquids' measured surface tensions), and were 0.76 J/m² too high on average, most of all on nitrides, SiC and diamond, and their differences were worse than predicting none (1.04 against 0.54 J/m²). The dipole is unchecked. Where two metals' barriers were calculated to differ by 0.65 eV or more, the measured difference was typically a third of that, so a ranking of metals is the calculation's, and may not hold in real contacts. The 25 electron barriers that were calculated at 0.6 eV or less, with 1.5 eV or more for holes, were 0.5 eV too low on average. About a fifth of the library was added after this comparison: most of its magnets, ordered alloys and semimetals, every crystal of over 24 atoms, and those with Pr, Nd or a noble gas. Eleven electron barriers with those metals, seven of them Cr's, were then 0.77 eV off, or 0.43 without Cr on BN, which was 2.2 eV too low. Three more were stopped unfinished.", "properties": {"electron barrier": {"bar": "missed, with an error in a change of substrate of 0.63 eV, against a bar of 0.40 and 1.31 for predicting no change", "least_change_taken_as_resolved": "0.65 eV"}, "hole barrier": {"bar": "missed, with an error in a change of substrate of 0.80 eV, against a bar of 0.40 and 1.71 for predicting no change", "least_change_taken_as_resolved": "0.8 eV"}}, "failed": {"a barrier's change between two metals on one substrate": "an error of 0.44 eV, against a bar of 0.40 and 0.38 for predicting no change", "work of separation": "an error in a change of 1.04 J/m², against a bar of 0.45 and 0.54 for predicting no change"}}, "known_limit": "Against measurements of liquid metals on crystals with a gap, this method's works of separation did worse than predicting no change. They are those of ideal, clean faces, and can be many times the measured ones, above all on diamond, SiC and nitrides.", "warnings": ["Nothing tests how far the two crystals would react in time, or whether this interface could be grown. Other faces, endings or oxygen contents can give very different values."], "caution": "Some of these results are doubtful; see the notes after them.", "substrate": {"formula": "TiO2", "space_group": "P4_2/mnm", "lattice_lengths_A": [4.587, 4.587, 2.957], "face": "(101)", "cells_in_the_ending": 1, "outer_planes_before_relaxing": "O₂, Ti₂ at 0.8 Å, O₂ at 1.5 Å, O₂ at 2.5 Å", "on_the_relaxed_bare_face": "each element's outermost atom lies at a depth of 0.0 Å for O and 0.8 Å for Ti", "hse06_gap_eV": 3.37, "r2scan_rvv10_gap_without_spin_orbit_coupling_eV": 2.21, "spin_orbit_coupling_included": false, "bare_ionisation_energy_eV": 7.54, "bare_electron_affinity_eV": 4.16}, "film": {"formula": "ZrNi3", "space_group": "P6_3/mmc", "lattice_lengths_A": [5.248, 5.248, 4.263], "face": "(0001)", "cells_in_the_ending": 1, "outer_planes_before_relaxing": "ZrNi₃, ZrNi₃ at 2.1 Å", "on_the_relaxed_bare_face": "each element's outermost atom lies at a depth of 0.0 Å for Ni and 0.0 Å for Zr", "note": "The lattice lengths are the unstrained crystal's, and the bare levels the strained film's.", "bare_work_function_eV": 4.69}, "fit": "2 cells of ZrNi₃(0001) on 2 of TiO₂(101), with [11-20] along [10-1], in 50.1 Å² and 144 atoms; the film is strained by +4.0% and +0.9% in the plane and −2.1% along its normal", "values": {"electron_barrier_eV": 0.43, "hole_barrier_eV": 2.94, "work_of_separation_J_per_m2": 2.12, "shortest_distance_across_A": 1.98, "interface_dipole_eV": 0.09}, "standard_errors": {"electron_barrier_eV": 0.2, "hole_barrier_eV": 0.2, "interface_dipole_eV": 0.2}, "definitions": {"electron_barrier_eV": "The substrate's conduction edge less the Fermi level.", "hole_barrier_eV": "The Fermi level less the substrate's valence edge.", "work_of_separation_J_per_m2": "The energy to part the interface into two relaxed slabs, with the film still strained.", "shortest_distance_across_A": "The shortest distance between an atom of the substrate and one of the film.", "interface_dipole_eV": "How far joining raises the film's levels against the substrate's, from where a common vacuum level puts them.", "standard_errors": "Rough allowances for tied endings, a field in a slab, charge in r²SCAN's bands or a semimetal's gap on the k-mesh. They aren't statistical, and leave out the method's own error."}, "search": ["the learned potential PET-MAD, with D3's dispersion, relaxed 32 placings, and has a work of separation of 2.48 J/m² for this one", "TiO₂ ends, before relaxing and in one cell of its face, in O₂, Ti₂ at 0.8 Å, O₂ at 1.5 Å, O₂ at 2.5 Å", "ZrNi₃ ends, before relaxing and in one cell of its face, in ZrNi₃, ZrNi₃ at 2.1 Å"], "other_endings": [], "bonding": "shortest distance across 1.98 Å (Ni–O, the film's atom first); contacts within 1.17 times their covalent radii and 0.7 Å of both atoms' shortest: Ni–O 12.0 per nm² at 1.98–2.18 Å, Zr–O 8.0 per nm² at 2.19–2.27 Å, Ni–Ti 6.0 per nm² at 2.44–2.67 Å, Zr–Ti 2.0 per nm² at 2.90 Å", "structure": {"cell_A": [[0.0, 5.458, 0.0], [-9.175, 0.0, 0.0], [0.0, 0.0, 44.8]], "symbols": "O O Ti Ti O O O O Ti Ti O O O O Ti Ti O O O O Ti Ti O O O O Ti Ti O O O O Ti Ti O O O O Ti Ti O O O O Ti Ti O O O O Ti Ti O O O O Ti Ti O O O O Ti Ti O O O O Ti Ti O O O O Ti Ti O O O O Ti Ti O O O O Ti Ti O O O O Ti Ti O O Zr Ni Ni Ni Zr Ni Ni Ni Zr Ni Ni Ni Zr Ni Ni Ni Zr Ni Ni Ni Zr Ni Ni Ni Zr Ni Ni Ni Zr Ni Ni Ni Zr Ni Ni Ni Zr Ni Ni Ni Zr Ni Ni Ni Zr Ni Ni Ni", "substrate_atoms": 96, "positions_from_the_learned_potential_A": [[-3.26, 4.52, 7.01], [-3.63, 1.8, 7.0], [-4.36, 0.34, 7.81], [-2.52, 3.07, 7.81], [-1.39, 1.43, 8.45], [-0.9, 4.16, 8.45], [-3.22, 2.94, 9.48], [-3.66, 0.21, 9.48], [-4.69, 4.09, 10.16], [-2.19, 1.36, 10.16], [-1.38, 5.3, 10.95], [-0.91, 2.57, 10.95], [-3.18, 1.35, 11.92], [-3.7, 4.08, 11.92], [-4.59, 2.55, 12.69], [-2.29, 5.28, 12.69], [-1.4, 3.73, 13.44], [-0.9, 1.0, 13.44], [-3.19, 5.24, 14.42], [-3.69, 2.51, 14.42], [-4.59, 0.95, 15.17], [-2.29, 3.68, 15.17], [-1.4, 2.12, 15.93], [-0.9, 4.85, 15.93], [-3.19, 3.63, 16.9], [-3.69, 0.91, 16.9], [-4.59, 4.81, 17.66], [-2.29, 2.08, 17.66], [-1.4, 0.52, 18.42], [-0.9, 3.25, 18.42], [-3.19, 2.03, 19.39], [-3.69, 4.76, 19.39], [-4.59, 3.2, 20.14], [-2.29, 0.48, 20.14], [-1.39, 4.38, 20.96], [-0.94, 1.66, 20.94], [-3.2, 0.4, 21.93], [-3.66, 3.13, 21.91], [-4.55, 1.54, 22.6], [-2.3, 4.29, 22.63], [-1.42, 2.77, 23.48], [-0.94, 0.05, 23.47], [-3.27, 4.28, 24.45], [-3.73, 1.51, 24.46], [-4.66, 5.32, 25.19], [-2.41, 2.63, 25.15], [-1.26, 1.25, 26.07], [-0.99, 4.04, 25.91], [-7.84, 4.52, 7.01], [-8.21, 1.8, 7.0], [-8.95, 0.34, 7.81], [-7.11, 3.07, 7.81], [-5.98, 1.43, 8.45], [-5.49, 4.16, 8.45], [-7.81, 2.94, 9.48], [-8.25, 0.21, 9.48], [-0.11, 4.09, 10.16], [-6.77, 1.36, 10.16], [-5.97, 5.3, 10.95], [-5.5, 2.57, 10.95], [-7.77, 1.35, 11.92], [-8.28, 4.08, 11.92], [0.0, 2.55, 12.69], [-6.88, 5.28, 12.69], [-5.98, 3.73, 13.44], [-5.49, 1.0, 13.44], [-7.78, 5.24, 14.42], [-8.28, 2.51, 14.42], [0.0, 0.95, 15.17], [-6.88, 3.68, 15.17], [-5.98, 2.12, 15.93], [-5.49, 4.85, 15.93], [-7.78, 3.63, 16.9], [-8.28, 0.91, 16.9], [0.0, 4.81, 17.66], [-6.88, 2.08, 17.66], [-5.98, 0.52, 18.42], [-5.49, 3.25, 18.42], [-7.78, 2.03, 19.39], [-8.28, 4.76, 19.39], [0.0, 3.2, 20.14], [-6.88, 0.48, 20.14], [-5.98, 4.39, 20.95], [-5.48, 1.64, 20.95], [-7.82, 0.43, 21.88], [-8.3, 3.15, 21.92], [-0.08, 1.64, 22.62], [-6.92, 4.42, 22.58], [-5.9, 2.84, 23.34], [-5.59, 0.11, 23.48], [-7.78, 4.22, 24.38], [-8.26, 1.53, 24.34], [-9.11, 5.36, 25.06], [-6.83, 2.59, 24.83], [-6.02, 1.26, 26.06], [-5.81, 3.88, 26.08], [-0.56, 2.5, 37.77], [-2.87, 3.85, 37.79], [-0.57, 5.23, 37.8], [-2.87, 1.16, 37.79], [-2.13, 5.23, 35.75], [-8.94, 3.99, 35.77], [-2.22, 2.5, 35.77], [-8.94, 1.02, 35.77], [-0.56, 2.5, 33.69], [-2.93, 3.73, 33.68], [-0.46, 5.23, 33.67], [-2.93, 1.27, 33.68], [-2.13, 5.22, 31.62], [-8.92, 4.02, 31.61], [-2.26, 2.49, 31.61], [-8.93, 1.0, 31.61], [-0.56, 2.52, 29.64], [-2.91, 3.73, 29.48], [-0.56, 5.25, 29.48], [-2.91, 1.18, 29.52], [-2.1, 5.18, 27.36], [-8.94, 3.86, 27.44], [-2.18, 2.41, 27.56], [-8.96, 1.2, 27.45], [-5.15, 5.23, 37.77], [-7.46, 1.12, 37.79], [-5.16, 2.5, 37.8], [-7.46, 3.88, 37.79], [-6.71, 2.5, 35.75], [-4.35, 1.26, 35.77], [-6.81, 5.23, 35.77], [-4.35, 3.75, 35.77], [-5.15, 5.23, 33.69], [-7.52, 1.0, 33.68], [-5.05, 2.5, 33.67], [-7.52, 4.0, 33.68], [-6.72, 2.51, 31.56], [-4.36, 1.25, 31.61], [-6.8, 5.24, 31.58], [-4.35, 3.74, 31.6], [-5.14, 5.22, 29.54], [-7.59, 0.97, 29.49], [-4.95, 2.48, 29.54], [-7.6, 4.09, 29.49], [-6.64, 2.55, 27.71], [-4.33, 1.14, 27.41], [-6.82, 5.28, 27.32], [-4.27, 3.78, 27.38]], "relaxed_positions_A": [[-3.26, 4.52, 7.01], [-3.63, 1.8, 7.0], [-4.36, 0.34, 7.81], [-2.52, 3.07, 7.81], [-1.39, 1.43, 8.45], [-0.9, 4.16, 8.45], [-3.22, 2.94, 9.48], [-3.66, 0.21, 9.48], [-4.69, 4.09, 10.16], [-2.19, 1.36, 10.16], [-1.38, 5.3, 10.95], [-0.91, 2.57, 10.95], [-3.18, 1.35, 11.92], [-3.7, 4.08, 11.92], [-4.59, 2.55, 12.69], [-2.29, 5.28, 12.69], [-1.4, 3.73, 13.44], [-0.9, 1.0, 13.44], [-3.19, 5.24, 14.42], [-3.69, 2.51, 14.42], [-4.59, 0.95, 15.17], [-2.29, 3.68, 15.17], [-1.4, 2.12, 15.93], [-0.9, 4.85, 15.93], [-3.19, 3.63, 16.9], [-3.69, 0.91, 16.9], [-4.59, 4.81, 17.66], [-2.29, 2.08, 17.66], [-1.4, 0.52, 18.42], [-0.9, 3.25, 18.42], [-3.19, 2.03, 19.39], [-3.69, 4.76, 19.39], [-4.59, 3.2, 20.14], [-2.29, 0.48, 20.14], [-1.39, 4.38, 20.94], [-0.93, 1.66, 20.93], [-3.2, 0.38, 21.92], [-3.65, 3.11, 21.89], [-4.54, 1.5, 22.6], [-2.29, 4.24, 22.63], [-1.38, 2.77, 23.49], [-0.93, 0.04, 23.42], [-3.26, 4.27, 24.45], [-3.71, 1.52, 24.45], [-4.64, 5.33, 25.21], [-2.4, 2.62, 25.19], [-1.16, 1.21, 25.96], [-0.98, 4.04, 25.93], [-7.84, 4.52, 7.01], [-8.21, 1.8, 7.0], [-8.95, 0.34, 7.81], [-7.11, 3.07, 7.81], [-5.98, 1.43, 8.45], [-5.49, 4.16, 8.45], [-7.81, 2.94, 9.48], [-8.25, 0.21, 9.48], [-0.11, 4.09, 10.16], [-6.77, 1.36, 10.16], [-5.97, 5.3, 10.95], [-5.5, 2.57, 10.95], [-7.77, 1.35, 11.92], [-8.28, 4.08, 11.92], [0.0, 2.55, 12.69], [-6.88, 5.28, 12.69], [-5.98, 3.73, 13.44], [-5.49, 1.0, 13.44], [-7.78, 5.24, 14.42], [-8.28, 2.51, 14.42], [0.0, 0.95, 15.17], [-6.88, 3.68, 15.17], [-5.98, 2.12, 15.93], [-5.49, 4.85, 15.93], [-7.78, 3.63, 16.9], [-8.28, 0.91, 16.9], [0.0, 4.81, 17.66], [-6.88, 2.08, 17.66], [-5.98, 0.52, 18.42], [-5.49, 3.25, 18.42], [-7.78, 2.03, 19.39], [-8.28, 4.76, 19.39], [0.0, 3.2, 20.14], [-6.88, 0.48, 20.14], [-5.97, 4.38, 20.93], [-5.48, 1.63, 20.92], [-7.82, 0.43, 21.86], [-8.28, 3.15, 21.9], [-0.06, 1.64, 22.62], [-6.91, 4.42, 22.58], [-5.87, 2.84, 23.32], [-5.59, 0.11, 23.48], [-7.78, 4.19, 24.37], [-8.2, 1.49, 24.32], [-9.15, 5.34, 25.01], [-6.8, 2.59, 24.81], [-6.0, 1.28, 26.08], [-5.8, 3.9, 26.07], [-0.6, 2.54, 37.82], [-2.92, 3.88, 37.84], [-0.61, 5.27, 37.85], [-2.91, 1.19, 37.84], [-2.17, 5.27, 35.8], [-8.98, 4.02, 35.82], [-2.26, 2.54, 35.82], [-8.98, 1.05, 35.82], [-0.6, 2.54, 33.74], [-2.98, 3.77, 33.73], [-0.51, 5.27, 33.73], [-2.98, 1.31, 33.73], [-2.17, 5.26, 31.67], [-8.97, 4.04, 31.65], [-2.3, 2.54, 31.64], [-8.97, 1.04, 31.65], [-0.61, 2.55, 29.66], [-2.95, 3.84, 29.54], [-0.59, 5.28, 29.52], [-2.94, 1.22, 29.56], [-2.1, 5.27, 27.35], [-8.96, 3.88, 27.5], [-2.31, 2.52, 27.63], [-9.01, 1.27, 27.48], [-5.19, 5.27, 37.82], [-7.5, 1.16, 37.84], [-5.2, 2.54, 37.85], [-7.5, 3.92, 37.84], [-6.76, 2.54, 35.8], [-4.4, 1.3, 35.82], [-6.85, 5.27, 35.82], [-4.4, 3.78, 35.82], [-5.19, 5.27, 33.74], [-7.56, 1.04, 33.73], [-5.09, 2.54, 33.73], [-7.56, 4.04, 33.73], [-6.76, 2.54, 31.63], [-4.41, 1.28, 31.65], [-6.84, 5.27, 31.63], [-4.4, 3.79, 31.64], [-5.2, 5.27, 29.59], [-7.61, 1.02, 29.53], [-5.0, 2.53, 29.56], [-7.62, 4.11, 29.54], [-6.67, 2.59, 27.71], [-4.36, 1.17, 27.43], [-6.78, 5.32, 27.4], [-4.32, 3.86, 27.42]], "largest_force_eV_per_A": 0.048}, "notes_on_the_results": {"warnings": ["The Fermi level has reached r²SCAN's own conduction band, whose carriers hold it back, so the barriers are less sure. The edges are read just behind the relaxed atoms."]}, "run_times": ["structure search with the learned potential PET-MAD and D3 (144 atoms): 321 s on 16 vCPUs (AMD EPYC).", "r²SCAN+rVV10 potentials and edges of a bulk crystal in our DFT code (6 atoms): 4 s on 16 vCPUs (AMD EPYC).", "HSE06 band edges of a bulk crystal in our DFT code (6 atoms): 6 s on 16 vCPUs (AMD EPYC).", "r²SCAN+rVV10 relaxation of a slab in our DFT code, 3 runs (48 to 144 atoms): 49 to 390 s each on 16 vCPUs (AMD EPYC, Intel Xeon).", "r²SCAN+rVV10 single point of a slab in our DFT code, 3 runs (48 to 144 atoms): 63 to 526 s each on 16 vCPUs (AMD EPYC)."]}